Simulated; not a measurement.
{"reaction": "Ru(CH3)Cp(CO)2 + AlCl3 → Ru(CH3)Cl(CO)2 + AlCpCl2", "what": "Exchange of ligands in the gas: Cp on Ru changes places with Cl on the Al of AlCl3.", "abbreviations": {"Cp": "cyclopentadienyl, C5H5"}, "about": "One reaction of two uncharged molecules in the gas. The first is a precursor for atomic layer or chemical vapour deposition, a fragment of one or the product of its earlier exchanges, and the other a co-reactant, etchant, by-product or radical that it may meet. Such reactions run where doses overlap, and are only analogues of those on a surface. The reaction was listed by rule, so the same pair may react faster in another way, and its molecules may never have been made. Each is taken as a monomer, though some, such as BH3 and many of Al's, dimerise. Formulas show which atoms are joined, and no multiple bonds.", "method": {"program": "PySCF 2.15.1, in Gaussian basis sets with density fitting. Elements beyond Kr have scalar-relativistic core potentials, and lighter ones no relativity.", "search": "The learned potential OrbMol-v2 searched each molecule's shapes, conformers and spins. It sought the path from random guesses with the bonds half made, and by drawing the free molecules together, and followed each saddle down on both sides. Isomers of one complex are taken to interconvert freely.", "structures": "The lowest few forms of each molecule and the lowest path's saddles were relaxed in ωB97X-D3(BJ), in def2-TZVP with def2-SVP on C and H. So were that path's intermediates, and the reactants' complex and the deepest one where the potential binds them by over 34 kJ/mol, in one whole spin. That functional also gave the harmonic vibrations (by finite differences), the dipoles, the Mayer bond orders and the Hirshfeld charges, whose free atoms are spherical, spin-restricted Hartree–Fock ones.", "energies": "Single points on those structures in def2-TZVPD, with no counterpoise correction. ωB97M-V is the main method, and each molecule has the spin that is lowest in it. Open shells are unrestricted, and so is a singlet saddle, pair's complex or molecule with a partly filled d shell, where ωB97X-D3(BJ) finds that lower. Those states were tested for stability only in that functional, from which the others start. The d⁰ molecules of Cr, Ru and Os were tested too, unless a doubt says otherwise, but are taken as open shells only where all four functionals prefer that by 8 kJ/mol or more, since exact exchange favours it. Other singlet molecules are restricted and untested. r²SCAN has no exact exchange, and usually puts barriers too low. Spin–orbit coupling is left out, but for the levels of free O, OH and halogen atoms, which are from separate first-order PBE0 runs in our DFT code.", "thermal_terms": "Ideal gases at 1 bar, of rigid rotors with unscaled harmonic vibrations, each in one conformer. The entropy of modes under about 100 cm⁻¹ is damped by Grimme's formula. All the methods share these terms.", "rates": "Transition-state theory from the free reactants over each saddle, with Eckart's tunnelling. That is in series with their meeting, as hard spheres 5 Å across, and with the products' parting, by detailed balance with such a meeting (or for a single product, with its falling apart at kT/h). They're forward rates, in the limit of high pressure, with any complex in a steady state. An error of 10 kJ/mol changes one eightfold at 300 °C. The shared entropies' error can be tenfold too, and isn't in the spread."}, "known_errors": ["Against measurements on small molecules, ωB97M-V missed three of our five marks. Its reaction enthalpies are off by 7 kJ/mol on average (8%) in 27 cases with no transition metal, which passed, and by 20 (24%) in 14 with one, which missed. Its 16 rates of abstraction are off threefold on average, which passed. Its 12 other rates are off twentyfold, and their changes between like cases by 106%, which missed. The worst are its only two of transition metals: Ti(NMe2)4 with NH3 is ten million times too slow, for no known reason, and Fe(CO)4 with H2, which changes spin, 20,000 times too fast. Its 20 activation energies are off by 7 kJ/mol (42%), which missed. In that order CCSD(T), which lacks that Ti case, is off by 6%, 16%, elevenfold, eightfold and 21%. Four more cases have no calculated rate. Nearly all the rates are of silanes and germanes, and none is of Mo, W, Ru, Rh or Ir, nor of an exchange between centres, a silylation, an addition to an oxo or a transfer of O.", "In 47 random cases with a rate, most of them small, a separate search from other random starts gave one over ten times higher in 1 (2%), by 300,000 times, and over ten times lower in 2.", "DFT refines only the potential's lowest saddle for a stage, unless that fails. "], "molecules": {"Ru(CH3)Cp(CO)2": {"spin": "singlet", "reacting_bonds": ["Ru–C 2.25 Å, order 0.38; summed over that group's 5 donor atoms, 1.84"], "charges_e": ["Ru +0.33"], "dipole_D": 3.07, "symmetry_number": 1}, "AlCl3": {"spin": "singlet", "reacting_bonds": ["Al–Cl 2.07 Å, order 1.27"], "charges_e": ["Al +0.54"], "dipole_D": 0.0, "symmetry_number": 6}, "Ru(CH3)Cl(CO)2": {"spin": "singlet", "reacting_bonds": ["Ru–Cl 2.27 Å, order 0.85"], "charges_e": ["Ru +0.41"], "dipole_D": 2.6, "symmetry_number": 1}, "AlCpCl2": {"spin": "singlet", "reacting_bonds": ["Al–C 2.19 Å, order 0.47; summed over that group's 5 donor atoms, 2.18"], "charges_e": ["Al +0.46"], "dipole_D": 4.17, "symmetry_number": 1}}, "reaction_enthalpy_at_298_K_kJ_mol": {"ωB97M-V": 175.9, "PW6B95-D3(BJ)": 156.0, "PBE0-D3(BJ)": 155.4, "r²SCAN-D4": 151.3, "range": "24.6 kJ/mol, 15% of their mean size", "signs": "agree"}, "of_which_zero_point_kJ_mol": -2.5, "ωB97M-V_reaction_free_energy_at_1_bar_kJ_mol": {"100 °C": 158.5, "200 °C": 154.1, "300 °C": 149.7, "400 °C": 145.3}, "paths": [{"whole_spin": "singlet", "tries": 64, "path": "The lowest found. A lower one may exist.", "stages": [{"saddle_between": "the reactants' complex and an intermediate with both the old and the new bonds, by descents on the potential, whose saddle is like this one", "imaginary_mode_cm-1": "125i", "enthalpy_over_the_free_reactants_at_298_K_kJ_mol": {"ωB97M-V": 51.9, "PW6B95-D3(BJ)": 45.4, "PBE0-D3(BJ)": 46.1, "r²SCAN-D4": 41.2, "range": "10.7 kJ/mol, 23% of their mean size", "signs": "agree"}, "of_which_zero_point_kJ_mol": -1.2, "entropy_at_298_K_J_mol_K": -172.0, "parting": ["Ru–C 2.35 Å, order 0.29; summed over that group's 5 donor atoms, 1.07", "Al–Cl 2.13 Å, order 0.99"], "forming": ["Ru–Cl 3.00 Å, order 0.18", "Al–C 2.12 Å, order 0.54; summed over that group's 5 donor atoms, 0.58"], "charge_on_the_first_reactants_atoms_e": 0.29, "structure_Å": "Ru 0.00 0.00 0.00; C -1.48 -0.53 -1.38; H -2.27 -1.00 -0.78; H -1.91 0.35 -1.89; H -1.16 -1.25 -2.15; C -1.38 1.01 1.64; H -2.22 1.57 1.23; C -0.02 1.50 1.81; H 0.33 2.49 1.53; C 0.74 0.50 2.41; H 1.79 0.56 2.67; C -0.15 -0.63 2.72; H -0.07 -1.11 3.71; C -1.45 -0.26 2.24; H -2.35 -0.88 2.32; C 1.25 -0.84 -1.10; O 2.01 -1.34 -1.79; C 0.25 1.51 -0.97; O 0.38 2.46 -1.60; Al 0.58 -2.53 2.15; Cl -0.06 -3.83 3.69; Cl -0.40 -2.96 0.30; Cl 2.67 -2.32 1.94"}, {"no_barrier": "On the potential the free products can fall together into an intermediate with both the old and the new bonds with no barrier. ωB97X-D3(BJ) single points at 24 places on that approach, from +3 to -212 kJ/mol over those molecules in their lowest spins, show none over 4 kJ/mol, though one between two of them wouldn't show, and that functional and basis tend to bind more than ωB97M-V does."}], "lowest_complexes_found": [{"what": "the reactants' complex", "enthalpy_over_the_free_reactants_at_298_K_kJ_mol": {"ωB97M-V": -64.8, "PW6B95-D3(BJ)": -67.5, "PBE0-D3(BJ)": -69.0, "r²SCAN-D4": -74.7, "range": "9.9 kJ/mol, 14% of their mean size", "signs": "agree"}, "entropy_at_298_K_J_mol_K": -169.7, "parting": ["Ru–C 2.24 Å, order 0.39; summed over that group's 5 donor atoms, 1.88", "Al–Cl 2.11 Å, order 1.14"], "forming": ["Ru–Cl 4.38 Å, order 0.00", "Al–C 4.27 Å, order 0.00"], "other_bonds_between_the_two": ["O–Al 1.97 Å, order 0.49"], "charge_on_the_first_reactants_atoms_e": 0.27}, {"what": "an intermediate with both the old and the new bonds", "enthalpy_over_the_free_reactants_at_298_K_kJ_mol": {"ωB97M-V": -19.9, "PW6B95-D3(BJ)": -24.8, "PBE0-D3(BJ)": -25.3, "r²SCAN-D4": -24.6, "range": "5.4 kJ/mol, 23% of their mean size", "signs": "agree"}, "entropy_at_298_K_J_mol_K": -175.2, "parting": ["Ru–C 2.60 Å, order 0.27; summed over that group's 5 donor atoms, 0.50", "Al–Cl 2.19 Å, order 0.83"], "forming": ["Ru–Cl 2.48 Å, order 0.44", "Al–C 1.99 Å, order 0.80; summed over that group's 5 donor atoms, 1.06"], "other_bonds_between_the_two": ["Ru–Cl 2.51 Å, order 0.41"], "charge_on_the_first_reactants_atoms_e": 0.09}]}], "rates": {"°C": [100, 200, 300, 400], "log10_rate_constant_cm3_per_molecule_and_s": {"ωB97M-V": [-31.8, -26.6, -23.2, -20.8], "PW6B95-D3(BJ)": [-29.0, -24.4, -21.4, -19.4], "PBE0-D3(BJ)": [-29.0, -24.3, -21.3, -19.4], "r²SCAN-D4": [-28.4, -23.9, -20.9, -19.0], "range": [3.4, 2.7, 2.3, 1.8]}, "ωB97M-V_log10_chance_per_collision": [-22.2, -17.0, -13.7, -11.3], "ωB97M-V_limited_at_300_°C_by": "the products' parting, so this is only a ceiling, and the need to line up can make the real rate far lower", "ωB97M-V_tunnelling_factor_at_the_highest_saddle": [1.0, 1.0, 1.0, 1.0]}, "doubts": ["Some of these results are doubtful; see the notes after them."], "notes_on_the_results": {"doubts": ["DFT didn't confirm the potential's lowest saddle for a stage of the singlet path, so the one given is from its next, which was up to 39 kJ/mol higher."]}, "run_times": ["search over shapes, conformers and spins, with the learned potential OrbMol-v2, 4 runs (4 to 19 atoms): 13 to 166 s each on 4 vCPUs (AMD EPYC).", "ωB97X-D3(BJ) relaxations and vibrations, and single points in four functionals, in PySCF, 3 runs (10 to 19 atoms): 544 to 2,860 s each on 8 vCPUs (AMD EPYC).", "ωB97X-D3(BJ) relaxations and vibrations, and single points in four functionals, in PySCF (4 atoms): 68 s on 4 vCPUs (AMD EPYC).", "search for a reaction's path, with the learned potential OrbMol-v2 (23 atoms): 828 s on 16 vCPUs (AMD EPYC).", "ωB97X-D3(BJ) saddle search and vibrations, and single points in four functionals, in PySCF (23 atoms): 8,764 s on 16 vCPUs (AMD EPYC).", "ωB97X-D3(BJ) single points along a path, in PySCF (23 atoms): 2,261 s on 16 vCPUs (Intel Xeon).", "ωB97X-D3(BJ) relaxation of a complex, its vibrations, and single points in four functionals, in PySCF, 2 runs (23 atoms): 4,421 to 4,637 s each on 16 vCPUs (AMD EPYC)."]}